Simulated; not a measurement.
{"formula": "Ba2HOBr", "space_group": "P3m1", "property": "effective masses", "method": {"name": "r²SCAN+rVV10 without spin–orbit coupling or phonons, as the bare bands' conductivity masses, averaged over each edge's carriers at 300 K", "program": "The DFT code and BoltzTraP2 26.3.1", "known_error": "We have no test on bands as narrow as its holes', whose masses depend strongly on the functional, and whose real carriers often hop as small polarons, while in our tests the electrons' masses of 12 semiconductors were 8% off HSE06's."}, "notes": ["A carrier's mass is the harmonic mean over directions.", "The distance to the next band is the least at one k-point, among the states within 0.1 eV of the edge.", "Coordinates of k are in the reciprocal axes of the conventional cell.", "The remaining notes are on the crystal's structure and ground state.", "The gap in r²SCAN+rVV10 is typically 20 to 30% too narrow, by our tests."], "values": {"electron_mass_mₑ": 1.9, "electron_masses_by_direction_mₑ": {"in the ab plane": 1.7, "along c": 2.4}, "electron_density_of_states_mass_mₑ": 5.6, "effective_density_of_conduction_states_at_300_K_per_cm3": 3.3e+20, "conduction_bottom_at": "near k = (0, 0.36, 0.14)", "distance_to_the_next_conduction_band_eV": 1.1, "hole_mass_mₑ": 6.9, "hole_masses_by_direction_mₑ": {"in the ab plane": 5.3, "along c": 17}, "hole_density_of_states_mass_mₑ": 16, "effective_density_of_valence_states_at_300_K_per_cm3": 1.6e+21, "valence_top_at": "M", "distance_to_the_next_valence_band_eV": 0.03}, "structure": {"cell": {"a": 4.363, "c": 7.858}, "sites": [["Ba", "1a", 0, 0, 0], ["Ba", "1b", "1/3", "2/3", 0.4078], ["O", "1a", 0, 0, 0.3088], ["H", "1b", "1/3", "2/3", 0.0596], ["Br", "1c", "2/3", "1/3", 0.7128]], "relaxed_in": "r²SCAN+rVV10", "starting_structure": "a guess, made by putting other elements into another crystal's structure, and relaxing or resizing it with learned potentials"}, "ground_state": {"method": "r²SCAN+rVV10", "program": "dft", "energy_above_hull_meV_per_atom": 17, "magnetic_order": "none"}, "run_times": {"this_property": ["r²SCAN+rVV10 single point with band energies, 2 runs (5 atoms, 81 k-points): 5 s (bands at 1 k-point) and 11 s (bands at 54 k-points) on 4 vCPUs.", "r²SCAN+rVV10 single point with band energies, 4 runs (5 atoms, 81 k-points): from 7 s (bands at 257 k-points) to 8 s (bands at 320 k-points) on 16 vCPUs (AMD EPYC), summing to 31 s.", "BoltzTraP2, band interpolation and Boltzmann transport (5 atoms, 4 bands, 543 irreducible k-points): 7 s on 4 vCPUs (Intel Xeon).", "Together these used 9.8 vCPU-minutes."]}}